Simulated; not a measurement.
{"series": "Wet etching of Ti(OH)₃–OTi(OH)₃ by F⁻", "what_changes": "the number of explicit waters", "about": "These values are gathered from the members' own records, and the series may have further members that aren't given here. A pair of members is compared in the methods that have both. The methods disagree on it if two put it in opposite orders, each by more than any stated margin, and it's otherwise too close to tell if one is within that margin. Signs are counted likewise. A percentage is null where the mean size is within the margin. Agreement between methods doesn't show that they're right.", "quantities": [{"quantity": "the free-energy barrier at 25 °C, in kJ/mol, as the largest rise from the separate reactants, their complex or an intermediate", "methods_and_checks": ["Each cluster is a free molecule, whose name gives the bond that breaks after a dash, or as atoms 1 and 2 of its SMILES, and one step's rate isn't a film's etch rate. The functionals' values are def2-TZVPD single points by PySCF 2.15.1, in SMD water unless another continuum is named, on B3LYP-D4's structures, which a learned potential proposed, and with B3LYP-D4's vibrations. Any CCSD(T) is Psi4 1.11's DLPNO, with MP2's correction to the basis limit and ωB97M-V's solvation. The separate reactants are the cluster alone, and the etchant with its waters, each at 1 mol/L but for water, which is pure. Every method's barrier is along the path whose top is the lowest found by ωB97M-V, though it may start from a minimum beside that path, and every method's highest free energy is on that same path, which needn't be the lowest by the other methods. These calculations missed their check against measurements. ωB97M-V's barriers are 13 kJ/mol (17%) off on average for molecules in water, and order 49 of 53 clearly different pairs rightly, but its differences are about as far off as the measured ones are large. Against films' etch rates it's 27 kJ/mol (30%) off for Si, Ge and their compounds, and 44 (54%) too low for metals' oxides. It orders only 24 of 35 clear pairs of films rightly, and wrongly makes nitride faster than silica in dilute HF, and Ge slower than Si in H₂O₂.", "A metal starts with at most four neighbours here, fewer than it has in many solids, and so may react far more easily than its film. Its levels include its uptake of water, which is taken to be fast, so they aren't like for like with a nonmetal's. It can take up only the case's own few waters, which it shares with any second metal, so it may still have too few.", {"for": ["no further water molecules", "1 further water molecule"], "about": "The continuum alone hydrates a small ion too weakly, so with few waters the separate reactants lie too high, by tens of kJ/mol where there are none, and the levels above them are too low. The barrier can still be much higher, with so little water to carry a proton or hydrate the group that leaves."}], "members": [{"member": "no further water molecules", "note": "Binding first.", "ωB97M-V": 45.0, "r²SCAN-D4": 46.5, "LC-ωPBE-D3(BJ)": 47.2, "ωB97M-V in C-PCM": 47.7}, {"member": "1 further water molecule", "note": "Binding first.", "ωB97M-V": 41.8, "PBE0-D3(BJ)": 46.5, "r²SCAN-D4": 41.9, "LC-ωPBE-D3(BJ)": 43.4, "ωB97M-V in C-PCM": 38.9}, {"member": "2 further water molecules", "note": "Binding first.", "ωB97M-V": 41.4, "PBE0-D3(BJ)": 37.8, "r²SCAN-D4": 37.1, "LC-ωPBE-D3(BJ)": 40.9, "ωB97M-V in C-PCM": 36.3}, {"member": "3 further water molecules", "note": "Binding first.", "ωB97M-V": 39.9, "PBE0-D3(BJ)": 61.3, "r²SCAN-D4": 49.0, "LC-ωPBE-D3(BJ)": 42.0, "ωB97M-V in C-PCM": 50.8}, {"member": "4 further water molecules", "note": "Binding first.", "ωB97M-V": 37.3, "r²SCAN-D4": 39.6, "LC-ωPBE-D3(BJ)": 38.1, "ωB97M-V in C-PCM": 41.1}, {"member": "6 further water molecules", "note": "Binding first.", "ωB97M-V": 36.2, "r²SCAN-D4": 43.8, "LC-ωPBE-D3(BJ)": 38.3, "ωB97M-V in C-PCM": 37.6}]}, {"quantity": "the path's highest free energy above the separate reactants at 25 °C, in kJ/mol", "methods_and_checks": ["Each cluster is a free molecule, whose name gives the bond that breaks after a dash, or as atoms 1 and 2 of its SMILES, and one step's rate isn't a film's etch rate. The functionals' values are def2-TZVPD single points by PySCF 2.15.1, in SMD water unless another continuum is named, on B3LYP-D4's structures, which a learned potential proposed, and with B3LYP-D4's vibrations. Any CCSD(T) is Psi4 1.11's DLPNO, with MP2's correction to the basis limit and ωB97M-V's solvation. The separate reactants are the cluster alone, and the etchant with its waters, each at 1 mol/L but for water, which is pure. Every method's barrier is along the path whose top is the lowest found by ωB97M-V, though it may start from a minimum beside that path, and every method's highest free energy is on that same path, which needn't be the lowest by the other methods. These calculations missed their check against measurements. ωB97M-V's barriers are 13 kJ/mol (17%) off on average for molecules in water, and order 49 of 53 clearly different pairs rightly, but its differences are about as far off as the measured ones are large. Against films' etch rates it's 27 kJ/mol (30%) off for Si, Ge and their compounds, and 44 (54%) too low for metals' oxides. It orders only 24 of 35 clear pairs of films rightly, and wrongly makes nitride faster than silica in dilute HF, and Ge slower than Si in H₂O₂.", "A metal starts with at most four neighbours here, fewer than it has in many solids, and so may react far more easily than its film. Its levels include its uptake of water, which is taken to be fast, so they aren't like for like with a nonmetal's. It can take up only the case's own few waters, which it shares with any second metal, so it may still have too few.", {"for": ["no further water molecules", "1 further water molecule"], "about": "The continuum alone hydrates a small ion too weakly, so with few waters the separate reactants lie too high, by tens of kJ/mol where there are none, and the levels above them are too low. The barrier can still be much higher, with so little water to carry a proton or hydrate the group that leaves."}], "members": [{"member": "no further water molecules", "ωB97M-V": -44.4, "PBE0-D3(BJ)": -41.9, "r²SCAN-D4": -53.7, "LC-ωPBE-D3(BJ)": -40.2, "ωB97M-V in C-PCM": -47.5}, {"member": "1 further water molecule", "ωB97M-V": -9.0, "PBE0-D3(BJ)": -8.8, "r²SCAN-D4": -17.4, "LC-ωPBE-D3(BJ)": -4.8, "ωB97M-V in C-PCM": -22.4}, {"member": "2 further water molecules", "ωB97M-V": 10.6, "PBE0-D3(BJ)": 10.2, "r²SCAN-D4": 1.0, "LC-ωPBE-D3(BJ)": 13.8, "ωB97M-V in C-PCM": -4.0}, {"member": "3 further water molecules", "ωB97M-V": 26.0, "PBE0-D3(BJ)": 49.2, "r²SCAN-D4": 26.7, "LC-ωPBE-D3(BJ)": 34.1, "ωB97M-V in C-PCM": 20.8}, {"member": "4 further water molecules", "ωB97M-V": 31.9, "r²SCAN-D4": 31.2, "LC-ωPBE-D3(BJ)": 38.1, "ωB97M-V in C-PCM": 18.2}, {"member": "6 further water molecules", "ωB97M-V": 27.9, "r²SCAN-D4": 21.8, "LC-ωPBE-D3(BJ)": 32.0, "ωB97M-V in C-PCM": 8.9}]}]}